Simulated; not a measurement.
{"reaction": "Rh(CH2CHCH2)(CO) + H2O → RhH(CH2CHCH2)(OH)(CO)", "what": "Oxidative addition in the gas: the metal inserts into the O–H bond of H2O.", "abbreviations": {"CH2CHCH2": "allyl"}, "about": "One reaction of two uncharged molecules in the gas. The first is a precursor for atomic layer or chemical vapour deposition, a fragment of one or the product of its earlier exchanges, and the other a co-reactant, etchant, by-product or radical that it may meet. Such reactions run where doses overlap, and are only analogues of those on a surface. The reaction was listed by rule, so the same pair may react faster in another way, and its molecules may never have been made. Each is taken as a monomer, though some, such as BH3 and many of Al's, dimerise. Formulas show which atoms are joined, and no multiple bonds.", "method": {"program": "PySCF 2.15.1, in Gaussian basis sets with density fitting. Elements beyond Kr have scalar-relativistic core potentials, and lighter ones no relativity.", "search": "The learned potential OrbMol-v2 searched each molecule's shapes, conformers and spins. It sought the path from random guesses with the bonds half made, and by drawing the free molecules together, and followed each saddle down on both sides. Isomers of one complex are taken to interconvert freely.", "structures": "The lowest few forms of each molecule and the lowest path's saddles were relaxed in ωB97X-D3(BJ), in def2-TZVP with def2-SVP on C and H. So were that path's intermediates, and the reactants' complex and the deepest one where the potential binds them by over 34 kJ/mol, in one whole spin. That functional also gave the harmonic vibrations (by finite differences), the dipoles, the Mayer bond orders and the Hirshfeld charges, whose free atoms are spherical, spin-restricted Hartree–Fock ones.", "energies": "Single points on those structures in def2-TZVPD, with no counterpoise correction. ωB97M-V is the main method, and each molecule has the spin that is lowest in it. Open shells are unrestricted, and so is a singlet saddle, pair's complex or molecule with a partly filled d shell, where ωB97X-D3(BJ) finds that lower. Those states were tested for stability only in that functional, from which the others start. The d⁰ molecules of Cr, Ru and Os were tested too, unless a doubt says otherwise, but are taken as open shells only where all four functionals prefer that by 8 kJ/mol or more, since exact exchange favours it. Other singlet molecules are restricted and untested. r²SCAN has no exact exchange, and usually puts barriers too low. Spin–orbit coupling is left out, but for the levels of free O, OH and halogen atoms, which are from separate first-order PBE0 runs in our DFT code.", "CCSD(T)": "On restricted Hartree–Fock orbitals with a frozen core, in def2-TZVPP, plus MP2's change on going to def2-QZVPP. It isn't extrapolated to a complete basis. Transition metals' outer s and p shells, and the d shells of Ga to Br and In to I, are correlated in these valence bases with no counterpoise correction, which overbinds their saddles and complexes (by up to 26 kJ/mol, or 39%, in a few tests in MP2).", "thermal_terms": "Ideal gases at 1 bar, of rigid rotors with unscaled harmonic vibrations, each in one conformer. The entropy of modes under about 100 cm⁻¹ is damped by Grimme's formula. All the methods share these terms.", "rates": "Transition-state theory from the free reactants over each saddle, with Eckart's tunnelling. That is in series with their meeting, as hard spheres 5 Å across, and with the products' parting, by detailed balance with such a meeting (or for a single product, with its falling apart at kT/h). They're forward rates, in the limit of high pressure, with any complex in a steady state. An error of 10 kJ/mol changes one eightfold at 300 °C. The shared entropies' error can be tenfold too, and isn't in the spread."}, "known_errors": ["Against measurements on small molecules, ωB97M-V missed three of our five marks. Its reaction enthalpies are off by 7 kJ/mol on average (8%) in 27 cases with no transition metal, which passed, and by 20 (24%) in 14 with one, which missed. Its 16 rates of abstraction are off threefold on average, which passed. Its 12 other rates are off twentyfold, and their changes between like cases by 106%, which missed. The worst are its only two of transition metals: Ti(NMe2)4 with NH3 is ten million times too slow, for no known reason, and Fe(CO)4 with H2, which changes spin, 20,000 times too fast. Its 20 activation energies are off by 7 kJ/mol (42%), which missed. In that order CCSD(T), which lacks that Ti case, is off by 6%, 16%, elevenfold, eightfold and 21%. Four more cases have no calculated rate. Nearly all the rates are of silanes and germanes, and none is of Mo, W, Ru, Rh or Ir, nor of an exchange between centres, a silylation, an addition to an oxo or a transfer of O.", "In 47 random cases with a rate, most of them small, a separate search from other random starts gave one over ten times higher in 1 (2%), by 300,000 times, and over ten times lower in 2.", "DFT refines only the potential's lowest saddle for a stage, unless that fails. "], "molecules": {"Rh(CH2CHCH2)(CO)": {"spin": "singlet", "charges_e": ["Rh +0.19"], "dipole_D": 1.87, "symmetry_number": 1}, "H2O": {"spin": "singlet", "reacting_bonds": ["O–H 0.96 Å, order 1.00"], "dipole_D": 2.05, "symmetry_number": 2}, "RhH(CH2CHCH2)(OH)(CO)": {"spin": "singlet", "reacting_bonds": ["Rh–O 1.98 Å, order 0.84", "Rh–H 1.50 Å, order 0.94"], "charges_e": ["Rh +0.39"], "dipole_D": 3.86, "symmetry_number": 1}}, "the_parted_bond_in_the_product": "O–H 2.71 Å, order 0.02", "reaction_enthalpy_at_298_K_kJ_mol": {"ωB97M-V": 12.7, "PW6B95-D3(BJ)": 24.6, "PBE0-D3(BJ)": 17.3, "r²SCAN-D4": -14.1, "CCSD(T)": 10.7, "range": "38.7 kJ/mol, 244% of their mean size", "signs": "differ"}, "of_which_zero_point_kJ_mol": 3.3, "reaction_entropy_at_298_K_J_mol_K": -150.0, "ωB97M-V_reaction_free_energy_at_1_bar_kJ_mol": {"100 °C": 68.7, "200 °C": 83.6, "300 °C": 98.4, "400 °C": 112.8}, "paths": [{"whole_spin": "singlet", "tries": 320, "path": "The lowest found. A lower one may exist.", "stages": [{"saddle_between": "the reactants' complex and the product, by descents in DFT", "imaginary_mode_cm-1": "957i", "enthalpy_over_the_free_reactants_at_298_K_kJ_mol": {"ωB97M-V": 48.3, "PW6B95-D3(BJ)": 54.3, "PBE0-D3(BJ)": 45.8, "r²SCAN-D4": 14.7, "CCSD(T)": 40.9, "range": "39.6 kJ/mol, 97% of their mean size", "signs": "agree"}, "of_which_zero_point_kJ_mol": -0.9, "entropy_at_298_K_J_mol_K": -155.7, "parting": ["O–H 1.58 Å, order 0.28"], "forming": ["Rh–O 2.05 Å, order 0.61", "Rh–H 1.53 Å, order 0.72"], "charge_on_the_first_reactants_atoms_e": 0.21, "structure_Å": "Rh 0.00 0.00 0.00; C -2.06 0.41 -0.36; H -2.44 0.75 -1.33; H -2.31 1.07 0.49; C -1.90 -0.98 -0.12; H -2.01 -1.69 -0.95; C -1.25 -1.39 1.07; H -0.98 -2.44 1.20; H -1.43 -0.84 2.00; C 0.75 1.33 -1.16; O 1.16 2.10 -1.89; O 1.85 -0.63 0.61; H 0.94 -1.04 -0.62; H 1.73 -1.39 1.19"}], "lowest_complexes_found": [{"what": "the reactants' complex", "enthalpy_over_the_free_reactants_at_298_K_kJ_mol": {"ωB97M-V": -65.8, "PW6B95-D3(BJ)": -59.2, "PBE0-D3(BJ)": -63.4, "r²SCAN-D4": -72.8, "range": "13.6 kJ/mol, 21% of their mean size", "signs": "agree"}, "entropy_at_298_K_J_mol_K": -135.2, "parting": ["O–H 0.97 Å, order 0.97"], "forming": ["Rh–O 2.23 Å, order 0.22", "Rh–H 2.71 Å, order 0.00"], "charge_on_the_first_reactants_atoms_e": -0.17}]}], "rates": {"°C": [100, 200, 300, 400], "log10_rate_constant_cm3_per_molecule_and_s": {"ωB97M-V": [-21.0, -19.5, -18.5, -17.7], "PW6B95-D3(BJ)": [-21.9, -20.2, -19.0, -18.1], "PBE0-D3(BJ)": [-20.7, -19.2, -18.2, -17.5], "r²SCAN-D4": [-16.3, -15.8, -15.4, -15.1], "CCSD(T)": [-20.0, -18.7, -17.8, -17.1], "range": [5.6, 4.4, 3.6, 3.0]}, "ωB97M-V_log10_chance_per_collision": [-11.8, -10.3, -9.3, -8.5], "ωB97M-V_limited_at_300_°C_by": "a saddle", "ωB97M-V_tunnelling_factor_at_the_highest_saddle": [1.9, 1.5, 1.3, 1.2]}, "doubts": ["A single product has to lose its energy in collisions, so at a reactor's low pressure the rate can be far lower, or the product may fall apart in another way."], "run_times": ["search over shapes, conformers and spins, with the learned potential OrbMol-v2, 3 runs (3 to 14 atoms): 13 to 81 s each on 4 vCPUs (AMD EPYC, Intel Xeon).", "ωB97X-D3(BJ) relaxations and vibrations, and single points in four functionals, in PySCF, 2 runs (11 to 14 atoms): 436 to 1,440 s each on 8 vCPUs (AMD EPYC, Intel Xeon).", "ωB97X-D3(BJ) relaxations and vibrations, and single points in four functionals, in PySCF (3 atoms): 18 s on 4 vCPUs (AMD EPYC).", "search for a reaction's path, with the learned potential OrbMol-v2, 3 runs (14 atoms): 390 to 425 s each on 16 vCPUs (AMD EPYC).", "ωB97X-D3(BJ) saddle search and vibrations, and single points in four functionals, in PySCF (14 atoms): 958 s on 8 vCPUs (AMD EPYC).", "ωB97X-D3(BJ) relaxation of a complex, its vibrations, and single points in four functionals, in PySCF (14 atoms): 526 s on 8 vCPUs (AMD EPYC).", "CCSD(T) in a triple-zeta basis, and MP2 in that and a quadruple-zeta one, in PySCF, 3 runs (11 to 14 atoms): 1,303 to 2,520 s each on 16 vCPUs (AMD EPYC).", "CCSD(T) in a triple-zeta basis, and MP2 in that and a quadruple-zeta one, in PySCF (3 atoms): 5 s on 4 vCPUs (AMD EPYC).", "ωB97X-D3(BJ) relaxations and vibrations, and single points in four functionals, in PySCF (14 atoms): 1,012 s on 16 vCPUs (AMD EPYC)."]}